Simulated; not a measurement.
{"reaction": "MoO2F2 + SiH2Cl2 → MoH(O)2F + SiHCl2F", "what": "Exchange of ligands in the gas: F on Mo changes places with H on the Si of SiH2Cl2.", "about": "One reaction of two uncharged molecules in the gas. The first is a precursor for atomic layer or chemical vapour deposition, a fragment of one or the product of its earlier exchanges, and the other a co-reactant, etchant, by-product or radical that it may meet. Such reactions run where doses overlap, and are only analogues of those on a surface. The reaction was listed by rule, so the same pair may react faster in another way, and its molecules may never have been made. Each is taken as a monomer, though some, such as BH3 and many of Al's, dimerise. Formulas show which atoms are joined, and no multiple bonds.", "method": {"program": "PySCF 2.15.1, in Gaussian basis sets with density fitting. Elements beyond Kr have scalar-relativistic core potentials, and lighter ones no relativity.", "search": "The learned potential OrbMol-v2 searched each molecule's shapes, conformers and spins. It sought the path from random guesses with the bonds half made, and by drawing the free molecules together, and followed each saddle down on both sides. Isomers of one complex are taken to interconvert freely.", "structures": "The lowest few forms of each molecule and the lowest path's saddles were relaxed in ωB97X-D3(BJ), in def2-TZVP with def2-SVP on C and H. So were that path's intermediates, and the reactants' complex and the deepest one where the potential binds them by over 34 kJ/mol, in one whole spin. That functional also gave the harmonic vibrations (by finite differences), the dipoles, the Mayer bond orders and the Hirshfeld charges, whose free atoms are spherical, spin-restricted Hartree–Fock ones.", "energies": "Single points on those structures in def2-TZVPD, with no counterpoise correction. ωB97M-V is the main method, and each molecule has the spin that is lowest in it. Open shells are unrestricted, and so is a singlet saddle, pair's complex or molecule with a partly filled d shell, where ωB97X-D3(BJ) finds that lower. Those states were tested for stability only in that functional, from which the others start. The d⁰ molecules of Cr, Ru and Os were tested too, unless a doubt says otherwise, but are taken as open shells only where all four functionals prefer that by 8 kJ/mol or more, since exact exchange favours it. Other singlet molecules are restricted and untested. r²SCAN has no exact exchange, and usually puts barriers too low. Spin–orbit coupling is left out, but for the levels of free O, OH and halogen atoms, which are from separate first-order PBE0 runs in our DFT code.", "CCSD(T)": "On restricted Hartree–Fock orbitals with a frozen core, in def2-TZVPP, plus MP2's change on going to def2-QZVPP. It isn't extrapolated to a complete basis. Transition metals' outer s and p shells, and the d shells of Ga to Br and In to I, are correlated in these valence bases with no counterpoise correction, which overbinds their saddles and complexes (by up to 26 kJ/mol, or 39%, in a few tests in MP2).", "thermal_terms": "Ideal gases at 1 bar, of rigid rotors with unscaled harmonic vibrations, each in one conformer. The entropy of modes under about 100 cm⁻¹ is damped by Grimme's formula. All the methods share these terms.", "rates": "Transition-state theory from the free reactants over each saddle, with Eckart's tunnelling. That is in series with their meeting, as hard spheres 5 Å across, and with the products' parting, by detailed balance with such a meeting (or for a single product, with its falling apart at kT/h). They're forward rates, in the limit of high pressure, with any complex in a steady state. An error of 10 kJ/mol changes one eightfold at 300 °C. The shared entropies' error can be tenfold too, and isn't in the spread."}, "known_errors": ["Against measurements on small molecules, ωB97M-V missed three of our five marks. Its reaction enthalpies are off by 7 kJ/mol on average (8%) in 27 cases with no transition metal, which passed, and by 20 (24%) in 14 with one, which missed. Its 16 rates of abstraction are off threefold on average, which passed. Its 12 other rates are off twentyfold, and their changes between like cases by 106%, which missed. The worst are its only two of transition metals: Ti(NMe2)4 with NH3 is ten million times too slow, for no known reason, and Fe(CO)4 with H2, which changes spin, 20,000 times too fast. Its 20 activation energies are off by 7 kJ/mol (42%), which missed. In that order CCSD(T), which lacks that Ti case, is off by 6%, 16%, elevenfold, eightfold and 21%. Four more cases have no calculated rate. Nearly all the rates are of silanes and germanes, and none is of Mo, W, Ru, Rh or Ir, nor of an exchange between centres, a silylation, an addition to an oxo or a transfer of O.", "In 47 random cases with a rate, most of them small, a separate search from other random starts gave one over ten times higher in 1 (2%), by 300,000 times, and over ten times lower in 2.", "DFT refines only the potential's lowest saddle for a stage, unless that fails. "], "molecules": {"MoO2F2": {"spin": "singlet", "reacting_bonds": ["Mo–F 1.84 Å, order 0.82"], "charges_e": ["Mo +1.10"], "dipole_D": 0.82, "symmetry_number": 2}, "SiH2Cl2": {"spin": "singlet", "reacting_bonds": ["Si–H 1.47 Å, order 0.94"], "charges_e": ["Si +0.35"], "dipole_D": 1.23, "symmetry_number": 2}, "MoH(O)2F": {"spin": "singlet", "reacting_bonds": ["Mo–H 1.70 Å, order 0.93"], "charges_e": ["Mo +0.97"], "dipole_D": 1.45, "symmetry_number": 1}, "SiHCl2F": {"spin": "singlet", "reacting_bonds": ["Si–F 1.59 Å, order 1.15"], "charges_e": ["Si +0.43"], "dipole_D": 1.05, "symmetry_number": 1}}, "reaction_enthalpy_at_298_K_kJ_mol": {"ωB97M-V": -23.8, "PW6B95-D3(BJ)": -17.4, "PBE0-D3(BJ)": -13.0, "r²SCAN-D4": -6.9, "CCSD(T)": -25.8, "range": "18.9 kJ/mol, 109% of their mean size", "signs": "agree"}, "of_which_zero_point_kJ_mol": -1.5, "reaction_entropy_at_298_K_J_mol_K": 11.6, "ωB97M-V_reaction_free_energy_at_1_bar_kJ_mol": {"100 °C": -28.1, "200 °C": -29.3, "300 °C": -30.5, "400 °C": -31.6}, "paths": [{"whole_spin": "singlet", "tries": 192, "path": "The lowest found. A lower one may exist.", "stages": [{"saddle_between": "the reactants' complex and the products' complex, by descents in DFT", "imaginary_mode_cm-1": "87i", "enthalpy_over_the_free_reactants_at_298_K_kJ_mol": {"ωB97M-V": 64.8, "PW6B95-D3(BJ)": 56.9, "PBE0-D3(BJ)": 63.0, "r²SCAN-D4": 62.3, "CCSD(T)": 58.0, "range": "7.9 kJ/mol, 13% of their mean size", "signs": "agree"}, "of_which_zero_point_kJ_mol": 4.9, "entropy_at_298_K_J_mol_K": -174.0, "parting": ["Mo–F 2.09 Å, order 0.34", "Si–H 1.59 Å, order 0.57"], "forming": ["Mo–H 1.90 Å, order 0.36", "Si–F 1.88 Å, order 0.56"], "other_bonds_between_the_two": ["Mo–Si 2.84 Å, order 0.24", "Mo–Cl 3.13 Å, order 0.15"], "charge_on_the_first_reactants_atoms_e": -0.04, "structure_Å": "Mo 0.00 0.00 0.00; F -1.14 1.27 0.69; F -1.53 -0.49 -1.33; O 1.51 0.69 -0.02; O 0.09 -1.26 1.07; Cl 1.29 -1.44 -3.85; Si -0.31 -0.73 -2.73; H 0.56 -1.10 -1.45; H -1.41 -1.41 -3.41; Cl -0.11 1.31 -2.84"}]}], "rates": {"°C": [100, 200, 300, 400], "log10_rate_constant_cm3_per_molecule_and_s": {"ωB97M-V": [-24.7, -22.6, -21.3, -20.3], "PW6B95-D3(BJ)": [-23.5, -21.7, -20.6, -19.7], "PBE0-D3(BJ)": [-24.4, -22.4, -21.1, -20.2], "r²SCAN-D4": [-24.3, -22.4, -21.1, -20.1], "CCSD(T)": [-23.7, -21.9, -20.7, -19.8], "range": [1.2, 0.9, 0.7, 0.6]}, "ωB97M-V_log10_chance_per_collision": [-15.1, -13.1, -11.8, -10.9], "ωB97M-V_limited_at_300_°C_by": "a saddle", "ωB97M-V_tunnelling_factor_at_the_highest_saddle": [1.0, 1.0, 1.0, 1.0]}, "run_times": ["search over shapes, conformers and spins, with the learned potential OrbMol-v2, 4 runs (5 atoms): 12 to 15 s each on 4 vCPUs (AMD EPYC, Intel Xeon).", "ωB97X-D3(BJ) relaxations and vibrations, and single points in four functionals, in PySCF (5 atoms): 117 s on 8 vCPUs (AMD EPYC).", "ωB97X-D3(BJ) relaxations and vibrations, and single points in four functionals, in PySCF, 3 runs (5 atoms): 66 to 129 s each on 4 vCPUs (AMD EPYC, Intel Xeon).", "search for a reaction's path, with the learned potential OrbMol-v2, 2 runs (10 atoms): 253 to 259 s each on 16 vCPUs (AMD EPYC, Intel Xeon).", "ωB97X-D3(BJ) saddle search and vibrations, and single points in four functionals, in PySCF (10 atoms): 2,771 s on 8 vCPUs (AMD EPYC).", "CCSD(T) in a triple-zeta basis, and MP2 in that and a quadruple-zeta one, in PySCF (10 atoms): 1,523 s on 16 vCPUs (AMD EPYC).", "CCSD(T) in a triple-zeta basis, and MP2 in that and a quadruple-zeta one, in PySCF, 2 runs (5 atoms): 140 to 209 s each on 8 vCPUs (AMD EPYC, Intel Xeon).", "CCSD(T) in a triple-zeta basis, and MP2 in that and a quadruple-zeta one, in PySCF, 2 runs (5 atoms): 63 to 154 s each on 4 vCPUs (AMD EPYC)."]}